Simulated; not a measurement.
{"formula": "FrCuPuTe3", "space_group": "Cmcm", "property": "effective masses", "method": {"name": "r²SCAN+rVV10 without spin–orbit coupling or phonons, as the bare bands' conductivity masses, averaged over each edge's carriers at 300 K", "program": "The DFT code and BoltzTraP2 26.3.1", "known_error": "We have no test on magnets or on bands as narrow as its electrons', whose masses depend strongly on the functional, and whose real carriers often hop as small polarons."}, "notes": ["A carrier's mass is the harmonic mean over directions.", "The distance to the next band is the least at one k-point, among the states within 0.1 eV of the edge.", "The moments are held in their order, which a real crystal may have lost at 300 K. Another order, even of nearly the same energy, can halve or double a heavy mass.", "Values are capped at 50 mₑ. A heavier mass is only rough, and the interpolation's noise can make it far too light.", "The magnetic cell is 4 times as large as the crystal's primitive cell. That folds the bands, so the next band can be the same one, brought from another wavevector.", "In reality an actinide's 5f bands are much changed by spin–orbit coupling and by correlation, which are left out, so the figures for any edge that is made of them are only a rough guide.", "The remaining notes are on the crystal's structure and ground state.", "Nearly all the compounds of Fr from which the hull is built are copies of like elements' compounds, so a missing competing phase is likelier than usual.", "A partly filled 5f shell has several states in r²SCAN, and a calculation can end in one that is up to 0.1 eV per atom above the lowest, with another gap and another ranking of the magnetic orders.", "r²SCAN+rVV10 can choose the wrong magnetic order, or give one to a crystal that really has none."], "caution": "The crystal's structure or ground state is in some doubt; see the notes after the results.", "values": {"electron_mass_mₑ": 17, "electron_masses_by_direction_mₑ": {"along c": 6.3, "along a": "over 50", "along b": "over 50"}, "electron_density_of_states_mass_mₑ": 13, "effective_density_of_conduction_states_at_300_K_per_cm3": 1.2e+21, "distance_to_the_next_conduction_band_of_its_spin_eV": 0.0, "hole_mass_mₑ": 2.8, "hole_masses_by_direction_mₑ": {"along c": 0.99, "along b": 21, "along a": "over 50"}, "hole_density_of_states_mass_mₑ": 3.8, "effective_density_of_valence_states_at_300_K_per_cm3": 1.9e+20, "distance_to_the_next_valence_band_of_its_spin_eV": 0.03}, "structure": {"cell": {"a": 4.383, "b": 16.986, "c": 11.443}, "sites": [["Fr", "4c", 0, 0.2582, 0.25], ["Cu", "4c", 0, 0.5344, 0.25], ["Pu", "4a", 0, 0, 0], ["Te", "4c", 0, 0.9444, 0.25], ["Te", "8f", 0, 0.3812, 0.5604]], "relaxed_in": "r²SCAN+rVV10", "starting_structure": "a guess, made by putting other elements into another crystal's structure, with its cell estimated from like compounds, by learned potentials and a fit to DFT's volumes"}, "ground_state": {"method": "r²SCAN+rVV10", "program": "dft", "energy_above_hull_meV_per_atom": 0, "magnetic_order": "antiferromagnetic"}, "notes_on_the_results": {"notes": ["Electrons: 6.27 mₑ along c, 120 along a and over 200 along b, with a harmonic mean of 17.3. Their density-of-states mass, with all bands and valleys, is 13.4 mₑ. At the edge's own wavevector, the next band of its spin lies 0.01 eV higher. Among the states within 0.1 eV of the edge, that vertical distance falls to zero.", "Holes: 0.99 mₑ along c, 21.2 along b and over 53 along a, with a harmonic mean of 2.79. Their density-of-states mass, with all bands and valleys, is 3.85 mₑ. At the edge's own wavevector, the next band of its spin lies 0.10 eV lower. Among the states within 0.1 eV of the edge, that vertical distance falls to about 0.03 eV.", "The remaining notes are on the crystal's structure and ground state.", "The ground state's moments on plutonium are the spins alone, without the orbital moments that spin–orbit coupling brings. The real moments on plutonium, and their order, may be quite different, or they may vanish.", "The ground state's band edges weren't searched for again with spin–orbit coupling, so its gap with that may be too wide.", "In r²SCAN+rVV10, a gap as narrow as this crystal's is often half the real one, or less."]}, "run_times": {"this_property": ["r²SCAN+rVV10 single point with band energies, 11 runs (48 atoms, 48 k-points, spin-polarised): from 24 min (bands at 14 k-points) to 37 min (bands at 98 k-points) on 32 vCPUs (Intel Xeon), summing to 5.9 h.", "BoltzTraP2, band interpolation and Boltzmann transport (48 atoms, 44 bands, 348 irreducible k-points): 6 s on 4 vCPUs (Intel Xeon).", "Together these used 190 vCPU-hours."]}}